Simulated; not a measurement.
{"material": "Pnma YScO₃(110) on C2/c Nb₂O₅(100)", "family": "junctions of semiconductors and insulators", "design": {"substrate": "Nb2O5", "film": "YScO3", "fit": 1}, "method": "One abrupt interface between two stoichiometric slabs in vacuum, at 0 K, with the film strained to the substrate. Indices are on the axes of each space group's standard setting. Each crystal was relaxed beforehand in r²SCAN+rVV10 in VASP. The learned potential PET-MAD ranked its faces and endings, and with D3 chose the arrangement, and but for magnetic metals and some other magnets set the film's thinning and inner displacements and each slab's far face, which DFT holds as they are. r²SCAN+rVV10 in our DFT code (PAW, 480 eV, dipole correction) relaxed up to 6 Å on each side of the interface, and the same atoms of each slab alone, for up to three pairs of endings. The values are those of the pair with the highest work of separation less the cost of its two cuts, which is the potential's less what the bare slabs gain in DFT. Band edges are those of the unstrained bulk crystals in HSE06, plus any spin–orbit shift from r²SCAN in VASP, lined up by the atoms' potentials in each slab's middle, and followed to the interface along any field there.", "check_against_measurements": {"summary": "The valence offsets were compared with published measurements on 103 pairs, whatever face was measured, and the conduction offsets on 40, many of them derived from measured gaps. They were 0.91 and 0.93 eV off (root mean square). Half of the valence offsets were within 0.38 eV, but 19 missed by over 1 eV, and the worst by 3.9 eV. Sorted afterwards, those with a face that is said to be made neutral by a partly filled plane, or with a warning of a field, did no better than predicting no change, and those with a gap of over 6 eV were about 1.2 eV off. The work and the dipole are unchecked. About a fifth of the library was added after this comparison: most of its magnets, ordered alloys and semimetals, every crystal of over 24 atoms, and those with Pr, Nd or a noble gas.", "properties": {"valence offset": {"bar": "missed, with a mean error in a change of 0.92 eV, against a bar of 0.35 and 1.76 for predicting no change", "least_change_taken_as_resolved": "0.95 eV"}, "conduction offset": {"bar": "missed, with a mean error in a change of 0.70 eV, against a bar of 0.35 and 1.42 for predicting no change", "least_change_taken_as_resolved": "0.95 eV"}}}, "known_limit": "Our DFT code often warns that a k-mesh, which is shifted off Γ, lacks the crystal's symmetry. For 107 bulk crystals with that warning, the HSE06 gaps were within 0.1 eV of VASP's. Its effect on the slabs is untested.", "warnings": ["Nothing tests how far the two crystals would react in time, or whether this interface could be grown. Other faces, endings or oxygen contents can give very different values."], "caution": "Some of these results are doubtful; see the notes after them.", "substrate": {"formula": "Nb2O5", "space_group": "C2/c", "lattice_lengths_A": [12.77, 4.868, 5.545], "face": "(100)", "cells_in_the_ending": 1, "outer_planes_before_relaxing": "O₂, Nb₂ at 0.8 Å, O₂ at 1.2 Å, O₂ at 2.5 Å", "on_the_relaxed_bare_face": "each element's outermost atom lies at a depth of 0.0 Å for O and 0.8 Å for Nb", "hse06_gap_eV": 4.11, "r2scan_rvv10_gap_without_spin_orbit_coupling_eV": 3.09, "spin_orbit_coupling_included": true, "bare_ionisation_energy_eV": 8.83, "bare_electron_affinity_eV": 4.72}, "film": {"formula": "YScO3", "space_group": "Pnma", "lattice_lengths_A": [5.715, 7.888, 5.417], "face": "(110)", "cells_in_the_ending": 1, "outer_planes_before_relaxing": "Y, O₂ at 0.5 Å, O at 0.9 Å, Sc₂ at 1.5 Å (the cut goes through a plane of YO₃, and leaves it partly filled, with O₂)", "on_the_relaxed_bare_face": "each element's outermost atom lies at a depth of 0.0 Å for Y, 0.0 Å for O and 1.1 Å for Sc", "note": "The lattice lengths are the unstrained crystal's, and the bare levels the strained film's.", "hse06_gap_eV": 6.3, "r2scan_rvv10_gap_without_spin_orbit_coupling_eV": 5.03, "spin_orbit_coupling_included": true, "bare_ionisation_energy_eV": 6.0, "bare_electron_affinity_eV": -0.3}, "fit": "1 cell of YScO₃(110) on 2 of Nb₂O₅(100), with [001] along [001], in 54.0 Å² and 164 atoms; the film is strained by +2.4% and −0.1% in the plane and −0.7% along its normal", "values": {"valence_offset_eV": 0.76, "conduction_offset_eV": 2.96, "work_of_separation_J_per_m2": 1.92, "shortest_distance_across_A": 1.99, "interface_dipole_eV": -2.07, "alignment": "staggered (type II), with the lower conduction edge in Nb₂O₅ and the higher valence edge in YScO₃"}, "standard_errors": {"work_of_separation_J_per_m2": 0.02, "valence_offset_eV": 0.31, "conduction_offset_eV": 0.31, "interface_dipole_eV": 0.51, "shortest_distance_across_A": 0.01}, "definitions": {"valence_offset_eV": "The film's valence edge less the substrate's.", "conduction_offset_eV": "The film's conduction edge less the substrate's.", "work_of_separation_J_per_m2": "The energy to part the interface into two relaxed slabs, with the film still strained.", "shortest_distance_across_A": "The shortest distance between an atom of the substrate and one of the film.", "interface_dipole_eV": "How far joining raises the film's levels against the substrate's, from where a common vacuum level puts them.", "standard_errors": "Rough allowances for tied endings, a field in a slab, charge in r²SCAN's bands or a semimetal's gap on the k-mesh. They aren't statistical, and leave out the method's own error."}, "search": ["the learned potential PET-MAD, with D3's dispersion, relaxed 32 placings of 2 pairs of endings, and has a work of separation of 1.98 J/m² for this one", "Nb₂O₅ ends, before relaxing and in one cell of its face, in O₂, Nb₂ at 0.8 Å, O₂ at 1.2 Å, O₂ at 2.5 Å", "YScO₃ ends, before relaxing and in one cell of its face, in Y, O₂ at 0.5 Å, O at 0.9 Å, Sc₂ at 1.5 Å (the cut goes through a plane of YO₃, and leaves it partly filled, with O₂)"], "other_endings": ["in the same DFT with YScO₃ ending in O₂, YO at 0.7 Å, Sc₂ at 1.4 Å, YO at 2.1 Å (the cut goes through a plane of YO₃, and leaves it partly filled, with O₂), which ranks 0.05 J/m² behind: valence offset +0.14 eV, conduction offset +2.34 eV, dipole −1.04 eV and work of separation 1.96 J/m², with a bare ionisation energy of 7.65 eV for YScO₃ and O–Nb nearest across (its joined cell's furthest atom, of O, moved 0.98 Å)", "another pair of endings ties with the first, in this ranking or in the potential's alone, so its values could have come first"], "bonding": "shortest distance across 1.99 Å (O–Nb, the film's atom first); contacts within 1.17 times their covalent radii and 0.7 Å of both atoms' shortest: O–Nb 3.7 per nm² at 1.99–2.00 Å, Sc–O 3.7 per nm² at 2.17–2.27 Å, Y–O 3.7 per nm² at 2.28–2.32 Å", "structure": {"cell_A": [[0.0, 5.545, 0.0], [-9.736, 0.0, 0.0], [0.0, 0.0, 50.4]], "symbols": "O O Nb Nb O O O O O O Nb Nb O O O O Nb Nb O O O O O O Nb Nb O O O O Nb Nb O O O O O O Nb Nb O O O O Nb Nb O O O O O O Nb Nb O O O O Nb Nb O O O O O O Nb Nb O O O O Nb Nb O O O O O O Nb Nb O O Y O O O Sc Sc O Y O O O O Y O Sc Sc O Y O O O O Y O Sc Sc O Y O O O O Y O Sc Sc O Y O O O O Y O Sc Sc O Y O O O O Y O Sc Sc O Y O O O O Y O Sc Sc O Y O O O O Y O Sc Sc O O O Y", "substrate_atoms": 84, "positions_from_the_learned_potential_A": [[-4.73, 5.12, 6.75], [-0.14, 2.35, 6.75], [-3.79, 3.54, 7.55], [-1.09, 0.77, 7.55], [-2.54, 2.12, 7.53], [-2.33, 4.9, 7.53], [-0.51, 0.87, 9.34], [-4.36, 3.64, 9.34], [-2.15, 2.78, 10.67], [-2.72, 0.01, 10.67], [-1.18, 1.32, 11.08], [-3.68, 4.09, 11.08], [-0.35, 4.97, 11.88], [-4.52, 2.2, 11.88], [-2.08, 1.14, 12.97], [-2.79, 3.91, 12.97], [-1.26, 4.81, 13.79], [-3.61, 2.03, 13.79], [-0.28, 3.34, 14.17], [-4.59, 0.57, 14.17], [-2.92, 2.5, 15.51], [-1.95, 5.27, 15.51], [-4.59, 4.43, 16.85], [-0.28, 1.66, 16.85], [-3.61, 2.97, 17.23], [-1.26, 0.19, 17.23], [-2.79, 1.09, 18.05], [-2.08, 3.86, 18.05], [-4.52, 2.78, 19.16], [-0.35, 0.02, 19.16], [-3.69, 0.9, 19.98], [-1.18, 3.69, 20.03], [-2.67, 4.99, 20.34], [-2.17, 2.23, 20.35], [-0.57, 4.05, 21.84], [-4.27, 1.22, 21.74], [-2.69, 5.1, 23.36], [-2.24, 2.46, 23.43], [-1.01, 4.18, 23.72], [-3.56, 1.22, 23.57], [-9.63, 2.78, 24.65], [-5.09, 5.3, 24.61], [-9.59, 5.12, 6.75], [-5.01, 2.35, 6.75], [-8.66, 3.54, 7.55], [-5.95, 0.77, 7.55], [-7.41, 2.12, 7.53], [-7.2, 4.9, 7.53], [-5.38, 0.87, 9.34], [-9.22, 3.64, 9.34], [-7.02, 2.78, 10.67], [-7.58, 0.01, 10.67], [-6.05, 1.32, 11.08], [-8.55, 4.09, 11.08], [-5.22, 4.97, 11.88], [-9.38, 2.2, 11.88], [-6.95, 1.14, 12.97], [-7.65, 3.91, 12.97], [-6.13, 4.81, 13.79], [-8.48, 2.03, 13.79], [-5.14, 3.34, 14.17], [-9.46, 0.57, 14.17], [-7.79, 2.5, 15.51], [-6.82, 5.27, 15.51], [-9.46, 4.43, 16.85], [-5.14, 1.66, 16.85], [-8.48, 2.97, 17.23], [-6.13, 0.19, 17.23], [-7.65, 1.09, 18.05], [-6.95, 3.86, 18.05], [-9.38, 2.82, 19.15], [-5.23, 0.03, 19.13], [-8.55, 0.91, 19.89], [-6.07, 3.67, 19.87], [-7.62, 4.99, 20.35], [-7.01, 2.22, 20.38], [-5.37, 4.28, 21.56], [-9.3, 1.41, 21.64], [-7.14, 0.45, 23.27], [-7.59, 3.23, 23.25], [-6.04, 4.23, 23.28], [-8.59, 1.53, 23.34], [-4.93, 2.75, 23.75], [-9.65, 0.1, 24.12], [-4.54, 0.59, 43.65], [-6.49, 1.57, 43.61], [-4.76, 4.05, 43.5], [-2.42, 5.47, 43.18], [-2.96, 3.65, 42.52], [-7.89, 0.78, 42.5], [-4.11, 1.82, 41.95], [-6.0, 3.23, 41.82], [-1.3, 2.78, 41.76], [-9.36, 5.35, 41.44], [-8.06, 2.36, 41.37], [-6.49, 5.45, 41.33], [-1.67, 0.71, 41.24], [-3.68, 4.52, 40.87], [-4.74, 0.68, 40.24], [-9.59, 3.52, 40.47], [-5.8, 2.35, 39.74], [-7.89, 0.77, 39.45], [-2.96, 1.39, 39.43], [-1.3, 4.52, 39.24], [-0.11, 1.81, 39.16], [-8.18, 4.17, 38.95], [-3.28, 3.53, 38.9], [-5.32, 5.14, 38.61], [-6.4, 3.45, 38.06], [-1.53, 0.68, 38.06], [-7.49, 1.75, 37.49], [-9.47, 3.36, 37.19], [-4.61, 2.73, 37.18], [-2.98, 5.15, 36.96], [-1.75, 2.39, 36.87], [-0.13, 5.5, 36.65], [-4.99, 0.58, 36.64], [-7.01, 4.51, 36.34], [-8.07, 0.68, 35.76], [-3.21, 3.45, 35.76], [-9.14, 2.38, 35.19], [-1.42, 0.77, 34.89], [-6.28, 1.39, 34.88], [-4.67, 4.51, 34.66], [-3.43, 1.74, 34.58], [-1.8, 4.17, 34.35], [-6.68, 3.54, 34.34], [-8.66, 5.15, 34.04], [-0.01, 3.45, 33.47], [-4.88, 0.68, 33.47], [-1.1, 1.75, 32.89], [-3.09, 3.36, 32.59], [-7.97, 2.73, 32.58], [-6.33, 5.15, 32.36], [-5.1, 2.39, 32.27], [-3.48, 5.5, 32.05], [-8.34, 0.58, 32.04], [-0.62, 4.51, 31.75], [-1.69, 0.68, 31.17], [-6.56, 3.45, 31.17], [-2.76, 2.38, 30.62], [-4.79, 0.77, 30.28], [-9.65, 1.4, 30.3], [-7.99, 4.59, 30.08], [-6.78, 1.76, 29.98], [-5.12, 4.15, 29.83], [-0.23, 3.56, 29.74], [-2.26, 5.12, 29.49], [-3.36, 3.45, 28.95], [-8.29, 0.74, 28.75], [-4.3, 1.72, 28.31], [-6.49, 3.5, 28.09], [-1.59, 2.69, 27.89], [-0.06, 5.15, 27.8], [-8.54, 2.61, 27.9], [-6.83, 0.03, 27.51], [-2.13, 0.53, 27.45], [-4.0, 4.7, 27.35], [-5.25, 0.85, 26.6], [-0.16, 3.47, 26.67], [-5.82, 2.7, 26.24], [-3.35, 1.38, 25.58], [-1.7, 4.4, 25.65], [-3.81, 3.6, 25.53]], "relaxed_positions_A": [[-4.73, 5.12, 6.75], [-0.14, 2.35, 6.75], [-3.79, 3.54, 7.55], [-1.09, 0.77, 7.55], [-2.54, 2.12, 7.53], [-2.33, 4.9, 7.53], [-0.51, 0.87, 9.34], [-4.36, 3.64, 9.34], [-2.15, 2.78, 10.67], [-2.72, 0.01, 10.67], [-1.18, 1.32, 11.08], [-3.68, 4.09, 11.08], [-0.35, 4.97, 11.88], [-4.52, 2.2, 11.88], [-2.08, 1.14, 12.97], [-2.79, 3.91, 12.97], [-1.26, 4.81, 13.79], [-3.61, 2.03, 13.79], [-0.28, 3.34, 14.17], [-4.59, 0.57, 14.17], [-2.92, 2.5, 15.51], [-1.95, 5.27, 15.51], [-4.59, 4.43, 16.85], [-0.28, 1.66, 16.85], [-3.61, 2.97, 17.23], [-1.26, 0.19, 17.23], [-2.79, 1.09, 18.05], [-2.08, 3.86, 18.05], [-4.52, 2.78, 19.15], [-0.35, 0.02, 19.15], [-3.7, 0.92, 20.0], [-1.17, 3.71, 20.06], [-2.68, 4.99, 20.34], [-2.16, 2.23, 20.36], [-0.54, 4.07, 21.81], [-4.3, 1.22, 21.73], [-2.67, 5.12, 23.29], [-2.2, 2.47, 23.38], [-1.02, 4.19, 23.74], [-3.52, 1.25, 23.58], [-9.62, 2.79, 24.64], [-5.08, 5.29, 24.64], [-9.59, 5.12, 6.75], [-5.01, 2.35, 6.75], [-8.66, 3.54, 7.55], [-5.95, 0.77, 7.55], [-7.41, 2.12, 7.53], [-7.2, 4.9, 7.53], [-5.38, 0.87, 9.34], [-9.22, 3.64, 9.34], [-7.02, 2.78, 10.67], [-7.58, 0.01, 10.67], [-6.05, 1.32, 11.08], [-8.55, 4.09, 11.08], [-5.22, 4.97, 11.88], [-9.38, 2.2, 11.88], [-6.95, 1.14, 12.97], [-7.65, 3.91, 12.97], [-6.13, 4.81, 13.79], [-8.48, 2.03, 13.79], [-5.14, 3.34, 14.17], [-9.46, 0.57, 14.17], [-7.79, 2.5, 15.51], [-6.82, 5.27, 15.51], [-9.46, 4.43, 16.85], [-5.14, 1.66, 16.85], [-8.48, 2.97, 17.23], [-6.13, 0.19, 17.23], [-7.65, 1.09, 18.05], [-6.95, 3.86, 18.05], [-9.38, 2.82, 19.15], [-5.22, 0.03, 19.12], [-8.56, 0.93, 19.91], [-6.06, 3.69, 19.88], [-7.61, 5.01, 20.34], [-7.01, 2.24, 20.37], [-5.35, 4.28, 21.56], [-9.28, 1.42, 21.65], [-7.12, 0.45, 23.28], [-7.55, 3.23, 23.28], [-6.01, 4.24, 23.3], [-8.58, 1.54, 23.35], [-4.88, 2.77, 23.75], [-9.64, 0.11, 24.11], [-4.55, 0.6, 43.67], [-6.5, 1.58, 43.62], [-4.77, 4.05, 43.52], [-2.43, 5.48, 43.19], [-2.97, 3.66, 42.54], [-7.9, 0.79, 42.52], [-4.12, 1.83, 41.96], [-6.01, 3.24, 41.84], [-1.31, 2.78, 41.78], [-9.37, 5.36, 41.45], [-8.07, 2.37, 41.39], [-6.5, 5.45, 41.34], [-1.68, 0.72, 41.26], [-3.69, 4.52, 40.89], [-4.75, 0.68, 40.25], [-9.61, 3.52, 40.49], [-5.81, 2.35, 39.76], [-7.9, 0.78, 39.46], [-2.97, 1.39, 39.44], [-1.31, 4.53, 39.26], [-0.12, 1.81, 39.17], [-8.2, 4.18, 38.96], [-3.29, 3.54, 38.91], [-5.33, 5.14, 38.63], [-6.41, 3.45, 38.08], [-1.54, 0.68, 38.08], [-7.5, 1.75, 37.5], [-9.48, 3.37, 37.2], [-4.63, 2.73, 37.19], [-2.99, 5.16, 36.97], [-1.76, 2.39, 36.88], [-0.14, 5.51, 36.66], [-5.0, 0.59, 36.65], [-7.02, 4.52, 36.36], [-8.09, 0.68, 35.78], [-3.22, 3.45, 35.78], [-9.16, 2.39, 35.2], [-1.43, 0.78, 34.91], [-6.29, 1.4, 34.9], [-4.68, 4.52, 34.68], [-3.45, 1.75, 34.59], [-1.81, 4.17, 34.37], [-6.69, 3.54, 34.36], [-8.67, 5.15, 34.06], [-0.03, 3.45, 33.48], [-4.89, 0.68, 33.48], [-1.11, 1.75, 32.91], [-3.1, 3.37, 32.61], [-7.98, 2.73, 32.6], [-6.34, 5.16, 32.37], [-5.11, 2.39, 32.29], [-3.5, 5.51, 32.07], [-8.35, 0.59, 32.06], [-0.64, 4.52, 31.76], [-1.7, 0.68, 31.18], [-6.57, 3.45, 31.18], [-2.77, 2.38, 30.61], [-4.8, 0.78, 30.31], [-9.67, 1.4, 30.29], [-8.0, 4.58, 30.07], [-6.79, 1.77, 29.97], [-5.14, 4.16, 29.84], [-0.26, 3.56, 29.76], [-2.27, 5.12, 29.5], [-3.38, 3.46, 28.98], [-8.31, 0.74, 28.76], [-4.32, 1.73, 28.3], [-6.51, 3.49, 28.12], [-1.63, 2.71, 27.88], [-0.09, 5.16, 27.79], [-8.56, 2.61, 27.9], [-6.85, 0.02, 27.51], [-2.15, 0.54, 27.49], [-4.01, 4.73, 27.37], [-5.28, 0.83, 26.62], [-0.17, 3.48, 26.69], [-5.83, 2.69, 26.24], [-3.33, 1.38, 25.56], [-1.72, 4.4, 25.6], [-3.83, 3.59, 25.6]], "largest_force_eV_per_A": 0.069}, "notes_on_the_results": {"warnings": ["YScO₃'s bare levels, and so the dipole, are those of its partly filled plane, and may be far from a real surface's. So may the line-up, where the crystals hardly bond."]}, "run_times": ["structure search with the learned potential PET-MAD and D3 (164 atoms): 322 s on 16 vCPUs (AMD EPYC).", "r²SCAN+rVV10 potentials and edges of a bulk crystal in our DFT code, 2 runs (14 to 20 atoms): 8 to 13 s each on 16 vCPUs (AMD EPYC, Intel Xeon).", "HSE06 band edges of a bulk crystal in our DFT code (14 atoms): 19 s on 16 vCPUs (Intel Xeon).", "HSE06 band edges of a bulk crystal in our DFT code (20 atoms): 14 s on 60 vCPUs (AMD EPYC).", "r²SCAN+rVV10 relaxation of a slab in our DFT code, 5 runs (80 to 164 atoms): 80 to 706 s each on 16 vCPUs (Intel Xeon).", "r²SCAN+rVV10 single point of a slab in our DFT code, 5 runs (80 to 164 atoms): 42 to 337 s each on 16 vCPUs (Intel Xeon)."]}